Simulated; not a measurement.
{"reaction": "Rh(C2H4)2(acac) + Br → Rh(CH3C(O)CHC(CH2)O)(C2H4)2 + HBr", "what": "Abstraction in the gas: Br takes H from C.", "abbreviations": {"acac": "acetylacetonate, C5H7O2"}, "about": "One reaction of two uncharged molecules in the gas. The first is a precursor for atomic layer or chemical vapour deposition, a fragment of one or the product of its earlier exchanges, and the other a co-reactant, etchant, by-product or radical that it may meet. Such reactions run where doses overlap, and are only analogues of those on a surface. The reaction was listed by rule, so the same pair may react faster in another way, and its molecules may never have been made. Each is taken as a monomer, though some, such as BH3 and many of Al's, dimerise. Formulas show which atoms are joined, and no multiple bonds.", "method": {"program": "PySCF 2.15.1, in Gaussian basis sets with density fitting. Elements beyond Kr have scalar-relativistic core potentials, and lighter ones no relativity.", "search": "The learned potential OrbMol-v2 searched each molecule's shapes, conformers and spins. It sought the path from random guesses with the bonds half made, and by drawing the free molecules together, and followed each saddle down on both sides. Isomers of one complex are taken to interconvert freely.", "structures": "The lowest few forms of each molecule and the lowest path's saddles were relaxed in ωB97X-D3(BJ), in def2-TZVP with def2-SVP on C and H. So were that path's intermediates, and the reactants' complex and the deepest one where the potential binds them by over 34 kJ/mol, in one whole spin. That functional also gave the harmonic vibrations (by finite differences), the dipoles, the Mayer bond orders and the Hirshfeld charges, whose free atoms are spherical, spin-restricted Hartree–Fock ones.", "energies": "Single points on those structures in def2-TZVPD, with no counterpoise correction. ωB97M-V is the main method, and each molecule has the spin that is lowest in it. Open shells are unrestricted, and so is a singlet saddle, pair's complex or molecule with a partly filled d shell, where ωB97X-D3(BJ) finds that lower. Those states were tested for stability only in that functional, from which the others start. The d⁰ molecules of Cr, Ru and Os were tested too, unless a doubt says otherwise, but are taken as open shells only where all four functionals prefer that by 8 kJ/mol or more, since exact exchange favours it. Other singlet molecules are restricted and untested. r²SCAN has no exact exchange, and usually puts barriers too low. Spin–orbit coupling is left out, but for the levels of free O, OH and halogen atoms, which are from separate first-order PBE0 runs in our DFT code.", "thermal_terms": "Ideal gases at 1 bar, of rigid rotors with unscaled harmonic vibrations, each in one conformer. The entropy of modes under about 100 cm⁻¹ is damped by Grimme's formula. All the methods share these terms.", "rates": "Transition-state theory from the free reactants over each saddle, with Eckart's tunnelling. That is in series with their meeting, as hard spheres 5 Å across, and with the products' parting, by detailed balance with such a meeting (or for a single product, with its falling apart at kT/h). They're forward rates, in the limit of high pressure, with any complex in a steady state. An error of 10 kJ/mol changes one eightfold at 300 °C. The shared entropies' error can be tenfold too, and isn't in the spread."}, "known_errors": ["Against measurements on small molecules, ωB97M-V missed three of our five marks. Its reaction enthalpies are off by 7 kJ/mol on average (8%) in 27 cases with no transition metal, which passed, and by 20 (24%) in 14 with one, which missed. Its 16 rates of abstraction are off threefold on average, which passed. Its 12 other rates are off twentyfold, and their changes between like cases by 106%, which missed. The worst are its only two of transition metals: Ti(NMe2)4 with NH3 is ten million times too slow, for no known reason, and Fe(CO)4 with H2, which changes spin, 20,000 times too fast. Its 20 activation energies are off by 7 kJ/mol (42%), which missed. In that order CCSD(T), which lacks that Ti case, is off by 6%, 16%, elevenfold, eightfold and 21%. Four more cases have no calculated rate. Nearly all the rates are of silanes and germanes, and none is of Mo, W, Ru, Rh or Ir, nor of an exchange between centres, a silylation, an addition to an oxo or a transfer of O.", "In 47 random cases with a rate, most of them small, a separate search from other random starts gave one over ten times higher in 1 (2%), by 300,000 times, and over ten times lower in 2.", "DFT refines only the potential's lowest saddle for a stage, unless that fails. "], "molecules": {"Rh(C2H4)2(acac)": {"spin": "singlet", "reacting_bonds": ["C–H 1.10 Å, order 0.96"], "charges_e": ["Rh +0.36", "C -0.12"], "dipole_D": 1.29, "symmetry_number": 2}, "Br": {"spin": "doublet", "dipole_D": 0.0, "symmetry_number": 1}, "Rh(CH3C(O)CHC(CH2)O)(C2H4)2": {"spin": "doublet", "charges_e": ["Rh +0.36"], "dipole_D": 1.66, "symmetry_number": 1}, "HBr": {"spin": "singlet", "reacting_bonds": ["Br–H 1.42 Å, order 0.99"], "charges_e": ["Br -0.10"], "dipole_D": 0.95, "symmetry_number": 1}}, "reaction_enthalpy_at_298_K_kJ_mol": {"ωB97M-V": 37.6, "PW6B95-D3(BJ)": 26.0, "PBE0-D3(BJ)": 22.0, "r²SCAN-D4": 6.4, "range": "31.2 kJ/mol, 136% of their mean size", "signs": "agree"}, "of_which_zero_point_kJ_mol": -18.7, "reaction_entropy_at_298_K_J_mol_K": 25.9, "ωB97M-V_reaction_free_energy_at_1_bar_kJ_mol": {"100 °C": 27.7, "200 °C": 24.5, "300 °C": 21.1, "400 °C": 17.7}, "paths": [{"whole_spin": "doublet", "tries": 224, "path": "The lowest found. A lower one may exist.", "stages": [{"saddle_between": "the reactants' complex and the products' complex, by descents on the potential, whose saddle is like this one", "imaginary_mode_cm-1": "666i", "enthalpy_over_the_free_reactants_at_298_K_kJ_mol": {"ωB97M-V": 39.7, "PW6B95-D3(BJ)": 20.0, "PBE0-D3(BJ)": 7.8, "r²SCAN-D4": -9.2, "range": "48.9 kJ/mol, 255% of their mean size", "signs": "differ"}, "of_which_zero_point_kJ_mol": -19.7, "entropy_at_298_K_J_mol_K": -111.1, "parting": ["C–H 1.51 Å, order 0.33"], "forming": ["Br–H 1.55 Å, order 0.70"], "charge_on_the_first_reactants_atoms_e": 0.18, "spin_on_them": 0.72, "structure_Å": "Rh 0.00 0.00 0.00; C 0.89 -1.31 -1.39; H 1.97 -1.21 -1.25; H 0.54 -1.15 -2.41; C 0.13 -2.05 -0.48; H -0.83 -2.48 -0.77; H 0.61 -2.53 0.38; C -1.24 0.76 -1.52; H -1.00 0.36 -2.51; H -1.19 1.85 -1.43; C -2.01 0.02 -0.63; H -2.38 -0.98 -0.90; H -2.57 0.52 0.17; C -0.21 3.47 2.54; H 0.22 3.82 3.48; H 0.48 4.45 1.63; H -1.24 3.76 2.30; C 0.26 2.20 1.97; O -0.44 1.71 1.02; C 1.45 1.66 2.50; H 1.93 2.22 3.31; C 2.08 0.47 2.08; C 3.37 0.04 2.75; H 4.16 -0.01 2.00; H 3.23 -0.97 3.16; H 3.67 0.72 3.56; O 1.67 -0.30 1.16; Br 1.17 5.51 0.73"}], "lowest_complexes_found": [{"what": "the reactants' complex", "enthalpy_over_the_free_reactants_at_298_K_kJ_mol": {"ωB97M-V": -130.3, "PW6B95-D3(BJ)": -135.5, "PBE0-D3(BJ)": -138.0, "r²SCAN-D4": -153.7, "range": "23.4 kJ/mol, 17% of their mean size", "signs": "agree"}, "entropy_at_298_K_J_mol_K": -121.0, "parting": ["C–H 1.10 Å, order 0.95"], "forming": ["Br–H 4.37 Å, order 0.00"], "other_bonds_between_the_two": ["Rh–Br 2.58 Å, order 0.86"], "charge_on_the_first_reactants_atoms_e": 0.36, "spin_on_them": 0.76}]}], "rates": {"°C": [100, 200, 300, 400], "log10_rate_constant_cm3_per_molecule_and_s": {"ωB97M-V": [-17.7, -16.4, -15.6, -14.9], "PW6B95-D3(BJ)": [-15.1, -14.3, -13.8, -13.4], "PBE0-D3(BJ)": [-13.4, -13.0, -12.7, -12.5], "r²SCAN-D4": [-11.0, -11.1, -11.2, -11.2], "range": [6.7, 5.3, 4.4, 3.7]}, "ωB97M-V_log10_chance_per_collision": [-8.2, -6.9, -6.1, -5.5], "ωB97M-V_limited_at_300_°C_by": "a saddle", "ωB97M-V_tunnelling_factor_at_the_highest_saddle": [1.3, 1.2, 1.1, 1.1]}, "doubts": ["Some of these results are doubtful; see the notes after them."], "notes_on_the_results": {"doubts": ["At 100 °C and 1 bar a complex's free energy in ωB97M-V is 85 kJ/mol under both the free reactants' and the products'. So once collisions have cooled it the pair can be held there, and the products may come far more slowly than this rate, which counts only free reactants."]}, "run_times": ["search over shapes, conformers and spins, with the learned potential OrbMol-v2, 2 runs (26 to 27 atoms): 146 to 177 s each on 16 vCPUs (AMD EPYC).", "ωB97X-D3(BJ) relaxations and vibrations, and single points in four functionals, in PySCF, 2 runs (26 to 27 atoms): 2,553 to 2,766 s each on 16 vCPUs (AMD EPYC, Intel Xeon).", "ωB97X-D3(BJ) relaxations and vibrations, and single points in four functionals, in PySCF, 2 runs (1 to 2 atoms): 7 to 10 s each on 4 vCPUs (AMD EPYC).", "search over shapes, conformers and spins, with the learned potential OrbMol-v2 (2 atoms): 14 s on 4 vCPUs (AMD EPYC).", "search for a reaction's path, with the learned potential OrbMol-v2, 2 runs (28 atoms): 1,506 to 1,760 s each on 16 vCPUs (AMD EPYC, Intel Xeon).", "ωB97X-D3(BJ) saddle search and vibrations, and single points in four functionals, in PySCF (28 atoms): 11,863 s on 16 vCPUs (AMD EPYC).", "ωB97X-D3(BJ) relaxation of a complex, its vibrations, and single points in four functionals, in PySCF (28 atoms): 6,725 s on 16 vCPUs (AMD EPYC)."]}